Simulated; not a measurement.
{"formula": "Rh6Zn5Si", "space_group": "Immm", "property": "Bader charges", "method": {"name": "r²SCAN, with Bader's analysis of the density", "program": "our DFT code", "known_error": "In our tests on over 100 crystals, our DFT code's and VASP's mean charges of an element differed by 0.01 e in the median, and by about 0.3 e at most, in perchlorates, where our DFT code's match a calculation with all the electrons."}, "notes": ["A Bader charge is not an oxidation state: in a salt it's usually smaller, and in an alloy it also counts how the atoms share the space.", "Our own script averages the atoms' charges, and gives any maximum of the density on a bond between two like atoms of a non-metal or metalloid to those atoms.", "Electrons between the atoms, as in an electride, count as an atom's unless the density has a maximum there."], "structure": {"cell": {"a": 4.191, "b": 5.974, "c": 12.57}, "sites": [["Rh", "4g", 0, 0.2652, 0], ["Rh", "8l", 0, 0.2418, 0.3397], ["Zn", "2b", 0, 0.5, 0.5], ["Zn", "4i", 0, 0, 0.1657], ["Zn", "4j", 0.5, 0, 0.3244], ["Si", "2c", 0.5, 0.5, 0]], "relaxed_in": "r²SCAN", "starting_structure": "a guess, made by putting other elements into another crystal's structure, and relaxing or resizing it with learned potentials"}, "values": {"mean_charges_e": {"Rh": -0.54, "Zn": 0.48, "Si": 0.87}, "mean_basin_volumes_Å3": {"Rh": 15.9, "Zn": 10.3, "Si": 9.9}}, "ground_state": {"method": "r²SCAN", "program": "our DFT code", "energy_above_hull_meV_per_atom": 0, "magnetic_order": "none"}, "run_times": {"this_property": ["Our DFT code, r²SCAN single point with Bader charges (12 atoms, 540 k-points): 42 s on 4 vCPUs (AMD EPYC)."]}}